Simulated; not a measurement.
{"subject": "Diffusion of B along the coincidence interface of Rh(111) with β-Si3N4(0001)", "series": ["Solutes and the host's own atoms diffusing along the coincidence interface of Rh(111) with β-Si3N4(0001), in which the moving element changes", "Diffusion of B along interfaces of Rh (fcc), in which the liner or cap changes"], "method": "Plane-wave PAW r²SCAN, at a cutoff of 510 eV, with no spin–orbit coupling, zero-point energy, tunnelling or entropy. The periodic cell has 293 sites and one defect, 13.4 Å from its images. Its size is fixed, as are the atoms at its second interface, 10.7 Å away through the Rh and 12.0 Å on the other side. The perfect crystal's cell has 108 sites, and meshes that are about as dense. A learned potential proposed the defect's forms and the hops between them, some of several atoms at once, from 4.4 Å into the Rh, where heights are negative, to 1.0 Å beyond the interface. The guest wasn't tried on the sites of the Si3N4 or inside that, where it may lie lower. An optimiser of ours then relaxed on r²SCAN's forces the forms that might be lowest, and the forms and saddles of the lowest routes, aiming at 0.03 eV/Å, on 2 k-points and with a Gaussian smearing of 0.25 eV. Those runs had no spin. Hops in which atoms pass from site to site in a ring round the cell were left out. Each relaxed hop was traced from end to end, in steps that move no atom by more than about 1 Å, so a short one may have no points but its ends and its top. No frequencies were calculated. Each energy is a single point on 19 k-points, with a search for lower electronic states, extrapolated from a smearing of 0.15 eV. There the program solves a few k-points and interpolates to the rest, and the search's trials take a coarser mesh. The other methods are such single points on r²SCAN's deciding structures, on 19 k-points, scaled to their own volume of Rh: PBEsol (480 eV, lengths × 0.9943) and RPBE (480 eV, lengths × 1.0142). Lengths, charges and moments are r²SCAN's. A route is a chain of hops that carries B on without end, at least partly along the named direction, and its migration barrier is its highest point over that defect's lowest form. Each activation energy counts from the lowest state in its own cell, so where the interface binds the mover it can have a higher one than the crystal and still carry more. An activation energy adds the cost of forming that defect from the lowest state of B in the same cell, with the host's atoms taken from or given to the perfect crystal. B was made to travel only as an interstitial.", "known_errors": "In random cases without a gap, a second search, twice as hard and on another potential, changed the easiest direction's value by 0.03 eV on average (2% of the mean value), and by over 0.1 eV in 4 of 32, and the other direction's by 0.02 eV on average (1% of the mean value), and by over 0.1 eV in 3 of 32. In tests, mostly of metals' grain boundaries, a new search in a cell of about twice the area changed the easiest direction's value by 0.15 eV on average (8% of the mean value), and by over 0.1 eV in 7 of 12, and the other direction's by 0.13 eV on average (6% of the mean value), and by over 0.1 eV in 3 of 11. One ordered boundary or interface at 0 K isn't a real one, which is more disordered and has many routes.", "lab_check": "This sort missed its lab check, of activation energies along wires' interfaces. Differences between liners or caps were off by 0.39 eV, or 128% of their measured size. Real liners and caps are often amorphous, and ours are crystals.", "clean_interface": {"method": "r²SCAN", "surface_cells_of_wire_and_partner": [25, 3], "angle_between_their_shortest_lattice_vectors_deg": 30.0, "wire_strain_percent": 0, "partner_principal_strains_percent": [2.0, 2.0], "wire_thickness_A": 10.7, "partner_thickness_A": 12.0, "wire_atoms_in_a_full_layer": 25, "wire_atoms_added_at_the_interface": 0, "wires_outer_layers": [{"atoms": 25, "spacing_from_the_partners_first_layer_A": 1.95}], "pairs_across_the_interface": {"Rh-N": {"shortest_A": 2.08, "within_2.56_A": {"pairs_per_nm2": 11.5, "mean_A": 2.2}}, "Rh-Si": {"shortest_A": 2.26, "within_3.04_A": {"pairs_per_nm2": 19.2, "mean_A": 2.67}}}, "work_of_separation_J_m2": 2.5, "work_of_parting_one_layer_within_the_wire_J_m2": 3.88, "found_by": "learned potentials' searches over translations and the number of the wire's atoms, with the lowest forms relaxed in r²SCAN. The orientation and termination were chosen, and the interface was kept sharp."}, "in_the_perfect_crystal": [{"defect": "B on a site", "searched": {"PET-MAD": {"starts": 5, "forms": 1}, "r²SCAN": {"forms": 1}}, "forms": [{"form": "A", "B": {"neighbours_A": {"Rh": [2.03, 2.03, 2.03, 2.03]}, "next_atom_beyond_those_A": 2.49, "Voronoi_volume_A3": 12.1, "from_the_nearest_Rh_site_A": 1.3, "Bader_charge_e": 0.33}, "over_the_lowest_form_eV": {"r²SCAN": 0.0}}], "lowest_form_over_the_lowest_state_of_B_here_eV": {"r²SCAN": 1.23, "PBEsol": 1.35, "RPBE": 1.25}}, {"defect": "B as an interstitial", "searched": {"PET-MAD": {"starts": 23, "forms": 2, "paths": 8}, "r²SCAN": {"forms": 2, "paths": 1, "further_tops_looked_at": 4}}, "forms": [{"form": "A", "B": {"neighbours_A": {"Rh": [2.03, 2.03, 2.03, 2.03, 2.03, 2.03]}, "next_atom_beyond_those_A": 3.32, "Voronoi_volume_A3": 8.3, "Bader_charge_e": 0.31}, "over_the_lowest_form_eV": {"r²SCAN": 0.0}}], "lowest_form_over_the_lowest_state_of_B_here_eV": {"r²SCAN": 0.0, "PBEsol": 0.0, "RPBE": 0.0}, "main_hops": [{"hop": 1, "between_forms": ["A", "A"], "atoms_that_move_A": [["B", 2.69]], "B_at_the_top": {"neighbours_A": {"Rh": [1.88, 1.88, 1.88, 1.98]}, "next_atom_beyond_those_A": 2.97, "Voronoi_volume_A3": 10.0, "Bader_charge_e": 0.87}, "top_over_its_two_ends_eV": {"r²SCAN": [2.17, 2.17]}, "top_over_the_lowest_form_eV": {"r²SCAN": 2.17}}], "lowest_route_in_any_direction": {"hops_in_a_repeat": 1, "repeat_A": 2.69, "highest_hop": 1, "migration_barrier_eV": {"r²SCAN": 2.17, "PBEsol": 2.31, "RPBE": 2.04}}}], "at_the_interface": [{"defect": "B on a site", "searched": {"PET-MAD": {"starts": 34, "forms": 23}, "r²SCAN": {"forms": 2}}, "forms": [{"form": "A", "B": {"height_A": -0.06, "neighbours_A": {"N": [1.39]}, "next_atom_beyond_those_A": 1.97, "Voronoi_volume_A3": 12.2, "from_the_nearest_Rh_site_A": 1.56, "Bader_charge_e": 1.2}, "over_the_lowest_form_eV": {"r²SCAN": 0.0}}, {"form": "B", "B": {"height_A": -0.15, "neighbours_A": {"N": [1.39]}, "next_atom_beyond_those_A": 1.97, "Voronoi_volume_A3": 12.0, "from_the_nearest_Rh_site_A": 1.38, "Bader_charge_e": 1.18}, "over_the_lowest_form_eV": {"r²SCAN": 0.09}}], "lowest_form_over_the_lowest_state_of_B_here_eV": {"r²SCAN": 0.33, "PBEsol": 0.43, "RPBE": 0.38}}, {"defect": "B as an interstitial", "searched": {"PET-MAD": {"starts": 188, "forms": 47, "paths": 280}, "r²SCAN": {"forms": 7, "paths": 4, "further_tops_looked_at": 4}}, "forms": [{"form": "A", "B": {"height_A": 0.18, "neighbours_A": {"N": [1.4]}, "next_atom_beyond_those_A": 1.95, "Voronoi_volume_A3": 10.1, "Bader_charge_e": 1.12}, "over_the_lowest_form_eV": {"r²SCAN": 0.0}}, {"form": "B", "B": {"height_A": -1.87, "neighbours_A": {"Rh": [2.02, 2.02, 2.09, 2.1, 2.12, 2.28]}, "next_atom_beyond_those_A": 2.8, "Voronoi_volume_A3": 9.3, "Bader_charge_e": 0.32}, "atoms_between_sites": ["B", "Rh"], "over_the_lowest_form_eV": {"r²SCAN": 0.31}}, {"form": "C", "B": {"height_A": -1.95, "neighbours_A": {"Rh": [2.03, 2.03, 2.03, 2.08, 2.08, 2.08]}, "next_atom_beyond_those_A": 3.15, "Voronoi_volume_A3": 8.7, "Bader_charge_e": 0.2}, "over_the_lowest_form_eV": {"r²SCAN": 0.43}}, {"form": "D", "B": {"height_A": -1.94, "neighbours_A": {"Rh": [2.0, 2.01, 2.04, 2.08, 2.08, 2.16]}, "next_atom_beyond_those_A": 3.09, "Voronoi_volume_A3": 8.8, "Bader_charge_e": 0.28}, "over_the_lowest_form_eV": {"r²SCAN": 0.53}}, {"form": "E", "B": {"height_A": -2.06, "neighbours_A": {"Rh": [1.97, 2.03, 2.03, 2.06, 2.09, 2.12]}, "next_atom_beyond_those_A": 3.18, "Voronoi_volume_A3": 8.7, "Bader_charge_e": 0.35}, "over_the_lowest_form_eV": {"r²SCAN": 0.65}}], "lowest_form_over_the_lowest_state_of_B_here_eV": {"r²SCAN": 0.0, "PBEsol": 0.0, "RPBE": 0.0}, "main_hops": [{"hop": 1, "between_forms": ["D", "B"], "atoms_that_move_A": [["B", 2.31]], "B_at_the_top": {"height_A": -1.87, "neighbours_A": {"Rh": [1.98, 2.0, 2.04, 2.1, 2.1]}, "next_atom_beyond_those_A": 2.53, "Voronoi_volume_A3": 9.5, "Bader_charge_e": 0.35}, "top_over_its_two_ends_eV": {"r²SCAN": [0.12, 0.34]}, "top_over_the_lowest_form_eV": {"r²SCAN": 0.65}}, {"hop": 2, "between_forms": ["E", "B"], "atoms_that_move_A": [["B", 2.78]], "B_at_the_top": {"height_A": -1.79, "neighbours_A": {"Rh": [1.94, 2.04, 2.05]}, "next_atom_beyond_those_A": 2.35, "Voronoi_volume_A3": 10.4, "Bader_charge_e": 0.45}, "top_over_its_two_ends_eV": {"r²SCAN": [0.12, 0.46]}, "top_over_the_lowest_form_eV": {"r²SCAN": 0.77}}, {"hop": 3, "between_forms": ["D", "B"], "atoms_that_move_A": [["B", 2.56]], "B_at_the_top": {"height_A": -1.88, "neighbours_A": {"Rh": [1.9, 1.98, 2.02]}, "next_atom_beyond_those_A": 2.4, "Voronoi_volume_A3": 10.2, "Bader_charge_e": 0.54}, "top_over_its_two_ends_eV": {"r²SCAN": [0.28, 0.5]}, "top_over_the_lowest_form_eV": {"r²SCAN": 0.81}}, {"hop": 4, "between_forms": ["E", "C"], "atoms_that_move_A": [["B", 2.65]], "B_at_the_top": {"height_A": -1.9, "neighbours_A": {"Rh": [1.91, 2.0, 2.03]}, "next_atom_beyond_those_A": 2.36, "Voronoi_volume_A3": 10.2, "Bader_charge_e": 0.48}, "top_over_its_two_ends_eV": {"r²SCAN": [0.75, 0.97]}, "top_over_the_lowest_form_eV": {"r²SCAN": 1.4}}], "lowest_route_along_[-101]": {"hops_in_a_repeat": 6, "repeat_A": {"[-101]": 6.72, "[1-21]": 11.64}, "highest_hop": 4, "migration_barrier_eV": {"r²SCAN": 1.4, "PBEsol": 1.32, "RPBE": 1.34}}, "lowest_route_along_[1-21]": {"hops_in_a_repeat": 6, "repeat_A": {"[-101]": 6.72, "[1-21]": 11.64}, "highest_hop": 4, "migration_barrier_eV": {"r²SCAN": 1.4, "PBEsol": 1.32, "RPBE": 1.34}}}], "result": {"in the perfect crystal": {"carried_in_r²SCAN_by": "B as an interstitial", "activation_energy_eV": {"r²SCAN": 2.17, "PBEsol": 2.31, "RPBE": 2.04}}, "along [-101]": {"carried_in_r²SCAN_by": "B as an interstitial", "activation_energy_eV": {"r²SCAN": 1.4, "PBEsol": 1.32, "RPBE": 1.34}}, "along [1-21]": {"carried_in_r²SCAN_by": "B as an interstitial", "activation_energy_eV": {"r²SCAN": 1.4, "PBEsol": 1.32, "RPBE": 1.34}}, "segregation_energy_eV_negative_if_bound": {"r²SCAN": -0.88, "PBEsol": -0.87, "RPBE": -0.8}, "easiest_top_over_the_lowest_state_in_the_perfect_crystal_eV": {"r²SCAN": 0.52, "PBEsol": 0.45, "RPBE": 0.54}, "easiest_direction_less_the_perfect_crystal_eV": {"r²SCAN": -0.77, "PBEsol": -0.99, "RPBE": -0.71}, "agreement": "The methods agree on the sign. In r²SCAN, PBEsol and RPBE the activation energy is lower along the interface. They span 0.28 eV, or 28% of the largest.", "with_the_segregation_energy_counted": {"about": "That difference plus the segregation energy is the change in the activation energy of the flux of B, while it's dilute and in equilibrium with the perfect crystal. A strongly bound one soon fills its sites, and then gains less.", "easiest_direction_less_the_perfect_crystal_eV": {"r²SCAN": -1.65, "PBEsol": -1.86, "RPBE": -1.51}, "agreement": "The methods agree on the sign. In r²SCAN, PBEsol and RPBE that flux has a lower activation energy along the interface. They span 0.35 eV, or 19% of the largest."}, "log10_rates": {"about": "The common logarithm of (kT/h) exp(−E/kT), per second, with that activation energy as E. The prefactor is assumed, and entropies and correlation are left out, so it may be off by a few powers of ten.", "at_100_C": {"easiest direction": {"r²SCAN": -6.0, "PBEsol": -4.9, "RPBE": -5.2, "spread": 1.1}, "perfect crystal": {"r²SCAN": -16.4, "PBEsol": -18.3, "RPBE": -14.7, "spread": 3.6}}, "at_400_C": {"easiest direction": {"r²SCAN": 2.7, "PBEsol": 3.3, "RPBE": 3.1, "spread": 0.6}, "perfect crystal": {"r²SCAN": -3.1, "PBEsol": -4.1, "RPBE": -2.1, "spread": 2.0}}}}, "structures": {"of": "B as an interstitial, at the interface, relaxed in r²SCAN", "cell_A": [[13.4368, 0.0, 0.0], [-6.7184, 11.6366, 0.0], [0.0, 0.0, 22.7301]], "interface_at_z_A": 11.37, "symbols": "Rh Rh Rh Rh Rh Rh Rh Rh Rh Rh Rh Rh Rh Rh Rh Rh Rh Rh Rh Rh Rh Rh Rh Rh Rh Si Si Si N N N N Si Si Si N N N N Si Si Si N N N N Si Si Si N N N N Si Si Si N N N N Si Si Si N N N N Rh Rh Rh Rh Rh Rh Rh Rh Rh Rh Rh Rh Rh Rh Rh Rh Rh Rh Rh Rh Rh Rh Rh Rh Rh Rh Rh Rh Rh Rh Rh Rh Rh Rh Rh Rh Rh Rh Rh Rh Rh Rh Rh Rh Rh Rh Rh Rh Rh Rh Rh Rh Rh Rh Rh Rh Rh Rh Rh Rh Rh Rh Rh Rh Rh Rh Rh Rh Rh Rh Rh Rh Rh Rh Rh Rh Rh Rh Rh Rh Rh Rh Rh Rh Rh Rh Rh Rh Rh Rh Rh Rh Rh Rh Rh Rh Rh Rh Rh Rh Si Si Si N N N N Si Si Si N N N N Si Si Si N N N N Si Si Si N N N N Si Si Si N N N N Si Si Si N N N N Si Si Si N N N N Si Si Si N N N N Si Si Si N N N N Si Si Si N N N N Si Si Si N N N N Si Si Si N N N N Si Si Si N N N N Si Si Si N N N N Si Si Si N N N N Si Si Si N N N N Si Si Si N N N N Si Si Si N N N N B", "lowest_form_A": [[-5.71, 11.63, 1.37], [-0.47, 2.35, 1.54], [-1.8, 4.59, 1.66], [-3.11, 6.84, 1.65], [-4.36, 9.4, 1.65], [3.65, 0.03, 1.66], [2.27, 2.32, 1.72], [0.87, 4.64, 1.72], [-0.51, 6.89, 1.37], [-1.77, 9.26, 1.48], [-0.43, 11.61, 1.4], [4.92, 2.31, 1.54], [3.58, 4.69, 1.72], [2.26, 6.99, 1.54], [0.9, 9.22, 1.62], [8.96, 0.0, 1.68], [7.53, 2.38, 1.62], [6.22, 4.76, 1.37], [4.87, 7.02, 1.66], [3.6, 9.34, 1.4], [11.73, 0.05, 1.62], [10.27, 2.33, 1.4], [8.9, 4.66, 1.48], [7.47, 7.04, 1.65], [6.3, 9.36, 1.48], [5.54, 6.32, 21.01], [5.15, 9.35, 21.0], [2.75, 7.55, 20.96], [4.5, 7.74, 21.07], [11.21, 1.06, 20.9], [6.91, 1.42, 20.9], [2.03, 9.16, 20.9], [-1.2, 10.26, 21.0], [5.16, 1.6, 20.96], [-4.02, 11.43, 21.01], [-2.27, 11.63, 21.07], [4.49, 4.95, 20.89], [0.19, 5.29, 20.89], [2.04, 1.4, 20.89], [-1.2, 2.49, 20.96], [-1.53, 5.52, 21.01], [9.48, 3.67, 21.0], [-2.23, 3.91, 21.07], [-2.25, 8.87, 20.9], [6.88, 9.14, 20.9], [8.8, 5.27, 20.9], [7.87, 1.4, 22.33], [1.57, 10.0, 22.33], [10.71, 0.25, 22.33], [8.96, 0.0, 22.29], [2.17, 6.68, 22.28], [6.59, 6.1, 22.42], [4.6, 10.22, 22.42], [1.18, 5.32, 22.3], [1.52, 2.25, 22.3], [4.01, 4.08, 22.3], [2.24, 3.88, 22.2], [-4.73, 10.64, 22.42], [-0.17, 10.3, 22.42], [4.7, 2.54, 22.28], [7.78, 9.15, 22.37], [8.34, 6.04, 22.37], [-2.68, 8.09, 22.37], [-4.48, 7.76, 22.28], [9.01, 2.75, 22.42], [-0.16, 2.42, 22.28], [-1.86, 6.54, 22.42], [-4.47, 10.87, 3.79], [0.89, 1.53, 3.76], [-0.46, 3.83, 3.82], [-1.78, 6.18, 3.79], [-3.1, 8.51, 3.75], [-1.76, 10.86, 3.79], [3.64, 1.55, 3.82], [2.25, 3.86, 3.87], [0.89, 6.22, 3.76], [-0.45, 8.51, 3.79], [0.89, 10.85, 3.79], [6.29, 1.53, 3.69], [4.96, 3.87, 3.76], [3.57, 6.24, 3.82], [2.26, 8.55, 3.68], [3.6, 10.85, 3.8], [8.96, 1.56, 3.79], [7.61, 3.88, 3.8], [6.26, 6.2, 3.79], [4.92, 8.55, 3.78], [6.29, 10.86, 3.79], [11.62, 1.55, 3.68], [10.3, 3.85, 3.8], [8.93, 6.18, 3.75], [7.62, 8.56, 3.75], [-3.12, 10.07, 5.96], [2.24, 0.78, 5.94], [0.88, 3.1, 6.0], [-0.42, 5.43, 5.95], [-1.78, 7.74, 5.96], [-0.46, 10.07, 5.97], [4.95, 0.78, 5.96], [3.6, 3.08, 6.01], [2.26, 5.43, 6.0], [0.91, 7.75, 5.95], [2.23, 10.07, 5.94], [7.63, 0.78, 5.95], [6.29, 3.08, 5.98], [4.94, 5.4, 5.94], [3.58, 7.76, 5.96], [4.95, 10.07, 5.97], [10.32, 0.75, 5.95], [8.98, 3.1, 5.99], [7.62, 5.42, 5.96], [6.29, 7.75, 5.95], [-5.81, 10.09, 5.96], [13.0, 0.78, 5.94], [11.65, 3.07, 5.98], [10.3, 5.42, 5.96], [-4.47, 7.75, 5.88], [-1.81, 9.32, 8.17], [3.57, 0.02, 8.09], [2.24, 2.31, 8.15], [0.91, 4.64, 8.15], [-0.42, 6.99, 8.13], [0.85, 9.32, 8.14], [6.27, 0.04, 8.11], [4.94, 2.33, 8.27], [3.61, 4.62, 8.16], [2.26, 6.92, 8.16], [3.58, 9.28, 8.1], [8.98, -0.02, 8.13], [7.67, 2.34, 8.19], [6.29, 4.61, 8.13], [4.94, 6.92, 8.08], [6.28, 9.26, 8.16], [4.99, 11.6, 8.13], [10.35, 2.29, 8.15], [9.0, 4.66, 8.18], [7.66, 6.99, 8.13], [-4.46, 9.25, 8.13], [0.9, -0.0, 8.12], [-0.42, 2.31, 8.27], [-1.74, 4.65, 8.1], [-3.17, 6.99, 8.13], [-0.51, 8.52, 10.42], [-1.81, 10.99, 10.28], [3.57, 1.68, 10.5], [2.25, 3.84, 10.29], [0.8, 6.14, 10.5], [2.12, 8.35, 10.22], [0.88, 10.83, 10.35], [6.44, 1.56, 10.36], [5.01, 3.91, 10.53], [3.48, 6.04, 10.51], [4.83, 8.35, 10.27], [3.65, 10.76, 10.31], [9.03, 1.53, 10.32], [7.69, 3.87, 10.42], [6.35, 6.17, 10.18], [7.61, 8.48, 10.47], [6.3, 10.77, 10.42], [11.65, 1.38, 10.36], [10.48, 3.82, 10.3], [8.99, 6.19, 10.46], [-3.13, 8.55, 10.48], [-4.49, 10.8, 10.18], [0.95, 1.45, 10.51], [-0.3, 3.78, 10.5], [-1.82, 6.24, 10.17], [5.6, 6.38, 12.31], [5.24, 9.54, 12.3], [2.82, 7.54, 12.35], [4.58, 7.86, 12.37], [11.2, 1.24, 12.4], [6.78, 1.42, 12.4], [2.21, 9.18, 12.62], [-1.09, 10.13, 12.34], [5.09, 1.6, 12.36], [-4.0, 11.38, 12.31], [-2.22, 11.52, 12.38], [4.49, 5.02, 12.27], [0.13, 5.28, 12.28], [2.08, 1.38, 12.28], [-1.21, 2.59, 12.37], [-1.59, 5.57, 12.32], [9.3, 3.73, 12.33], [11.07, 3.96, 12.38], [-2.13, 8.75, 12.3], [6.96, 9.3, 12.28], [8.67, 5.32, 12.3], [7.87, 1.44, 13.7], [1.54, 10.08, 13.9], [10.7, 0.27, 13.69], [8.94, 0.04, 13.7], [2.23, 6.72, 13.76], [6.51, 6.38, 13.78], [4.74, 10.32, 13.76], [1.18, 5.3, 13.68], [1.55, 2.3, 13.67], [3.96, 4.11, 13.67], [2.23, 3.91, 13.59], [-4.48, 10.6, 13.78], [-0.19, 10.18, 13.82], [4.62, 2.5, 13.77], [7.94, 9.21, 13.7], [8.24, 6.2, 13.72], [-2.73, 7.96, 13.71], [-4.48, 7.79, 13.66], [8.87, 2.87, 13.76], [-0.18, 2.52, 13.77], [-2.04, 6.37, 13.78], [5.5, 6.37, 15.19], [5.19, 9.4, 15.17], [2.72, 7.58, 15.2], [4.46, 7.79, 15.15], [11.19, 1.07, 15.18], [6.92, 1.45, 15.18], [2.01, 9.19, 15.29], [-1.22, 10.23, 15.22], [5.18, 1.64, 15.19], [-3.99, 11.47, 15.19], [4.47, 0.02, 15.17], [4.48, 4.93, 15.15], [0.22, 5.33, 15.15], [2.0, 1.44, 15.15], [-1.2, 2.48, 15.19], [-1.53, 5.5, 15.2], [9.43, 3.71, 15.18], [11.19, 3.89, 15.16], [-2.24, 8.8, 15.18], [6.94, 9.21, 15.16], [8.72, 5.32, 15.17], [7.91, 1.44, 16.61], [1.51, 10.05, 16.69], [10.7, 0.21, 16.61], [8.95, 0.02, 16.62], [2.23, 6.73, 16.63], [6.49, 6.34, 16.63], [4.71, 10.24, 16.63], [1.19, 5.31, 16.6], [1.52, 2.28, 16.6], [3.98, 4.09, 16.6], [2.23, 3.89, 16.58], [-4.5, 10.62, 16.63], [-0.24, 10.22, 16.66], [4.7, 2.48, 16.63], [7.91, 9.19, 16.6], [8.24, 6.16, 16.61], [-2.74, 7.96, 16.62], [-4.49, 7.77, 16.61], [8.94, 2.87, 16.62], [-0.22, 2.46, 16.63], [-2.01, 6.36, 16.64], [5.52, 6.35, 18.09], [5.18, 9.38, 18.07], [2.73, 7.57, 18.07], [4.48, 7.77, 18.09], [11.21, 1.04, 18.05], [6.93, 1.46, 18.05], [1.99, 9.17, 18.09], [-1.22, 10.23, 18.1], [5.18, 1.62, 18.07], [-4.0, 11.45, 18.09], [4.46, 0.01, 18.1], [4.49, 4.92, 18.04], [0.21, 5.33, 18.04], [1.99, 1.42, 18.04], [-1.2, 2.47, 18.07], [-1.54, 5.5, 18.09], [9.45, 3.7, 18.08], [-2.24, 3.89, 18.09], [-2.24, 8.8, 18.06], [6.93, 9.2, 18.05], [8.72, 5.3, 18.05], [7.92, 1.43, 19.48], [1.52, 10.04, 19.51], [10.7, 0.19, 19.48], [8.95, 0.01, 19.52], [2.24, 6.73, 19.5], [6.5, 6.32, 19.53], [4.7, 10.22, 19.53], [1.2, 5.31, 19.48], [1.52, 2.27, 19.48], [3.99, 4.07, 19.48], [2.24, 3.88, 19.49], [-4.51, 10.6, 19.53], [-0.23, 10.23, 19.53], [4.7, 2.47, 19.5], [7.91, 9.18, 19.49], [8.25, 6.15, 19.5], [-2.74, 7.96, 19.5], [-4.48, 7.76, 19.52], [8.96, 2.85, 19.52], [-0.23, 2.46, 19.5], [-2.01, 6.36, 19.54], [2.31, 10.06, 11.55]], "top_of_the_easiest_route_A": [[-5.71, 11.63, 1.37], [-0.47, 2.35, 1.54], [-1.8, 4.59, 1.66], [-3.11, 6.84, 1.65], [-4.36, 9.4, 1.65], [3.65, 0.03, 1.66], [2.27, 2.32, 1.72], [0.87, 4.64, 1.72], [-0.51, 6.89, 1.37], [-1.77, 9.26, 1.48], [-0.43, 11.61, 1.4], [4.92, 2.31, 1.54], [3.58, 4.69, 1.72], [2.26, 6.99, 1.54], [0.9, 9.22, 1.62], [8.96, 0.0, 1.68], [7.53, 2.38, 1.62], [6.22, 4.76, 1.37], [4.87, 7.02, 1.66], [3.6, 9.34, 1.4], [11.73, 0.05, 1.62], [10.27, 2.33, 1.4], [8.9, 4.66, 1.48], [7.47, 7.04, 1.65], [6.3, 9.36, 1.48], [5.54, 6.32, 21.01], [5.15, 9.35, 21.0], [2.75, 7.55, 20.96], [4.5, 7.74, 21.07], [11.21, 1.06, 20.9], [6.91, 1.42, 20.9], [2.03, 9.16, 20.9], [-1.2, 10.26, 21.0], [5.16, 1.6, 20.96], [-4.02, 11.43, 21.01], [-2.27, 11.63, 21.07], [4.49, 4.95, 20.89], [0.19, 5.29, 20.89], [2.04, 1.4, 20.89], [-1.2, 2.49, 20.96], [-1.53, 5.52, 21.01], [9.48, 3.67, 21.0], [-2.23, 3.91, 21.07], [-2.25, 8.87, 20.9], [6.88, 9.14, 20.9], [8.8, 5.27, 20.9], [7.87, 1.4, 22.33], [1.57, 10.0, 22.33], [10.71, 0.25, 22.33], [8.96, 0.0, 22.29], [2.17, 6.68, 22.28], [6.59, 6.1, 22.42], [4.6, 10.22, 22.42], [1.18, 5.32, 22.3], [1.52, 2.25, 22.3], [4.01, 4.08, 22.3], [2.24, 3.88, 22.2], [-4.73, 10.64, 22.42], [-0.17, 10.3, 22.42], [4.7, 2.54, 22.28], [7.78, 9.15, 22.37], [8.34, 6.04, 22.37], [-2.68, 8.09, 22.37], [-4.48, 7.76, 22.28], [9.01, 2.75, 22.42], [-0.16, 2.42, 22.28], [-1.86, 6.54, 22.42], [-4.49, 10.88, 3.78], [0.87, 1.53, 3.76], [-0.48, 3.83, 3.82], [-1.79, 6.19, 3.78], [-3.11, 8.52, 3.74], [-1.79, 10.86, 3.8], [3.61, 1.55, 3.83], [2.22, 3.87, 3.88], [0.87, 6.22, 3.77], [-0.46, 8.51, 3.8], [0.86, 10.84, 3.8], [6.27, 1.53, 3.69], [4.93, 3.87, 3.77], [3.54, 6.24, 3.82], [2.23, 8.55, 3.7], [3.56, 10.85, 3.8], [8.93, 1.55, 3.79], [7.58, 3.88, 3.79], [6.23, 6.2, 3.78], [4.88, 8.54, 3.79], [6.25, 10.86, 3.79], [11.6, 1.54, 3.69], [10.28, 3.83, 3.78], [8.91, 6.17, 3.73], [7.58, 8.57, 3.73], [-3.17, 10.07, 5.95], [2.19, 0.78, 5.95], [0.85, 3.1, 6.02], [-0.46, 5.43, 5.96], [-1.82, 7.74, 5.95], [-0.49, 10.07, 5.98], [4.92, 0.77, 5.99], [3.56, 3.08, 6.02], [2.22, 5.44, 6.01], [0.87, 7.76, 6.0], [2.18, 10.07, 5.96], [7.59, 0.77, 5.96], [6.25, 3.08, 5.97], [4.89, 5.4, 5.95], [3.52, 7.77, 5.98], [4.88, 10.07, 5.98], [10.28, 0.75, 5.95], [8.93, 3.09, 5.97], [7.58, 5.42, 5.95], [6.24, 7.76, 5.95], [-5.88, 10.1, 5.91], [12.94, 0.77, 5.97], [11.61, 3.06, 5.99], [10.26, 5.38, 5.89], [-4.52, 7.74, 5.83], [-1.9, 9.3, 8.21], [3.51, 0.02, 8.11], [2.19, 2.31, 8.17], [0.87, 4.66, 8.16], [-0.47, 6.99, 8.17], [0.77, 9.31, 8.22], [6.22, 0.01, 8.16], [4.88, 2.33, 8.27], [3.55, 4.64, 8.16], [2.18, 6.96, 8.29], [3.48, 9.28, 8.16], [8.9, -0.02, 8.14], [7.6, 2.34, 8.16], [6.24, 4.62, 8.12], [4.87, 6.94, 8.09], [6.2, 9.26, 8.16], [4.89, 11.58, 8.18], [10.29, 2.28, 8.15], [8.96, 4.63, 8.14], [7.59, 6.99, 8.1], [-4.57, 9.31, 8.04], [0.84, -0.01, 8.13], [-0.47, 2.31, 8.26], [-1.79, 4.66, 8.1], [-3.19, 6.92, 8.02], [-0.68, 8.54, 10.54], [-1.92, 11.0, 10.31], [3.52, 1.71, 10.52], [2.2, 3.87, 10.3], [0.75, 6.18, 10.49], [2.01, 8.58, 10.41], [0.76, 10.87, 10.41], [6.35, 1.61, 10.35], [4.95, 3.95, 10.52], [3.42, 6.09, 10.54], [4.74, 8.4, 10.3], [3.48, 10.79, 10.33], [8.95, 1.53, 10.31], [7.64, 3.88, 10.37], [6.29, 6.2, 10.16], [7.54, 8.51, 10.43], [6.18, 10.78, 10.39], [11.57, 1.39, 10.36], [10.42, 3.82, 10.29], [8.94, 6.18, 10.41], [-3.45, 8.49, 11.35], [-4.55, 10.77, 10.21], [0.9, 1.44, 10.52], [-0.34, 3.79, 10.48], [-1.91, 6.29, 10.22], [5.64, 6.37, 12.32], [5.32, 9.49, 12.32], [2.86, 7.53, 12.38], [4.62, 7.84, 12.38], [11.31, 1.21, 12.39], [6.8, 1.36, 12.39], [2.19, 9.09, 12.42], [-0.95, 10.25, 12.37], [5.11, 1.6, 12.36], [-3.98, 11.37, 12.32], [-2.2, 11.53, 12.41], [4.52, 5.03, 12.29], [0.16, 5.29, 12.29], [2.1, 1.37, 12.27], [-1.15, 2.59, 12.36], [-1.56, 5.56, 12.32], [9.32, 3.74, 12.32], [11.1, 3.95, 12.37], [-1.8, 8.75, 12.47], [7.01, 9.21, 12.32], [8.69, 5.33, 12.3], [7.92, 1.4, 13.67], [1.66, 10.05, 13.72], [10.76, 0.26, 13.68], [9.02, 0.04, 13.62], [2.28, 6.68, 13.78], [6.58, 6.39, 13.78], [4.78, 10.3, 13.75], [1.22, 5.29, 13.68], [1.59, 2.29, 13.68], [4.0, 4.12, 13.68], [2.27, 3.9, 13.59], [-4.45, 10.62, 13.8], [-0.07, 10.27, 13.84], [4.67, 2.5, 13.77], [8.0, 9.21, 13.72], [8.31, 6.21, 13.71], [-2.55, 7.95, 13.8], [-4.33, 7.82, 13.6], [8.9, 2.86, 13.74], [-0.14, 2.53, 13.77], [-1.98, 6.34, 13.82], [5.56, 6.36, 15.19], [5.24, 9.39, 15.17], [2.76, 7.58, 15.2], [4.52, 7.78, 15.16], [11.25, 1.05, 15.17], [6.97, 1.45, 15.17], [2.08, 9.2, 15.2], [-1.13, 10.26, 15.22], [5.23, 1.64, 15.19], [-3.94, 11.48, 15.21], [4.53, 0.03, 15.17], [4.53, 4.93, 15.15], [0.26, 5.31, 15.16], [2.04, 1.44, 15.16], [-1.16, 2.46, 15.19], [-1.49, 5.47, 15.22], [9.46, 3.71, 15.17], [11.22, 3.87, 15.16], [-2.14, 8.81, 15.24], [6.99, 9.19, 15.16], [8.78, 5.33, 15.16], [7.95, 1.43, 16.6], [1.57, 10.05, 16.62], [10.74, 0.2, 16.6], [8.99, 0.02, 16.6], [2.26, 6.74, 16.63], [6.53, 6.34, 16.64], [4.75, 10.24, 16.62], [1.23, 5.31, 16.6], [1.56, 2.29, 16.6], [4.02, 4.09, 16.59], [2.27, 3.89, 16.58], [-4.46, 10.62, 16.64], [-0.18, 10.23, 16.67], [4.74, 2.48, 16.62], [7.96, 9.19, 16.61], [8.28, 6.16, 16.61], [-2.69, 7.96, 16.64], [-4.44, 7.78, 16.59], [8.96, 2.87, 16.62], [-0.19, 2.46, 16.63], [-1.98, 6.35, 16.65], [5.54, 6.35, 18.09], [5.21, 9.38, 18.07], [2.75, 7.58, 18.07], [4.5, 7.77, 18.09], [11.23, 1.03, 18.05], [6.96, 1.45, 18.04], [2.03, 9.18, 18.06], [-1.18, 10.24, 18.1], [5.21, 1.62, 18.06], [-3.97, 11.45, 18.1], [4.5, 0.01, 18.1], [4.52, 4.92, 18.04], [0.24, 5.33, 18.04], [2.02, 1.42, 18.05], [-1.18, 2.47, 18.06], [-1.51, 5.5, 18.1], [9.47, 3.7, 18.08], [-2.22, 3.89, 18.09], [-2.2, 8.8, 18.08], [6.96, 9.2, 18.05], [8.74, 5.3, 18.05], [7.93, 1.43, 19.48], [1.54, 10.04, 19.49], [10.72, 0.19, 19.48], [8.97, 0.01, 19.51], [2.25, 6.73, 19.5], [6.52, 6.32, 19.54], [4.71, 10.22, 19.52], [1.21, 5.31, 19.48], [1.53, 2.28, 19.48], [4.0, 4.07, 19.47], [2.25, 3.88, 19.49], [-4.49, 10.6, 19.53], [-0.21, 10.23, 19.54], [4.72, 2.46, 19.49], [7.92, 9.18, 19.5], [8.27, 6.15, 19.5], [-2.72, 7.96, 19.5], [-4.47, 7.76, 19.51], [8.97, 2.85, 19.52], [-0.22, 2.46, 19.5], [-2.0, 6.36, 19.54], [-3.6, 8.24, 9.46]]}, "run_times": ["search for forms and paths on the learned potential PET-MAD, 12 runs (108 to 294 atoms): 2 to 1,562 s each on 8 vCPUs (AMD EPYC, Intel Xeon).", "search for forms and paths on the learned potential PET-MAD (294 atoms): 7,159 s on 16 vCPUs (Intel Xeon).", "r²SCAN relaxations of forms, paths and saddles in the DFT code, 13 runs (293 to 294 atoms): 170 to 3,055 s each on 16 vCPUs (AMD EPYC, Intel Xeon).", "r²SCAN single point, with a search for lower electronic states, in the DFT code, 15 runs (108 to 294 atoms): 37 to 139 s each on one H100.", "PBEsol stresses of the perfect crystal, for its lattice, in the DFT code (1 atoms): 6 s on 16 vCPUs (AMD EPYC).", "PBEsol single point, with a search for lower electronic states, in the DFT code, 6 runs (108 to 294 atoms): 23 to 53 s each on one H100.", "RPBE stresses of the perfect crystal, for its lattice, in the DFT code (1 atoms): 5 s on 16 vCPUs (AMD EPYC).", "RPBE single point, with a search for lower electronic states, in the DFT code, 6 runs (108 to 294 atoms): 23 to 74 s each on one H100.", "r²SCAN single point, with a search for lower electronic states, in the DFT code (293 atoms): 112 s on one H200.", "PBEsol single point, with a search for lower electronic states, in the DFT code, 2 runs (108 to 293 atoms): 21 to 47 s each on one H200.", "RPBE single point, with a search for lower electronic states, in the DFT code, 2 runs (108 to 293 atoms): 22 to 56 s each on one H200.", "r²SCAN relaxations of forms, paths and saddles in the DFT code, 5 runs (108 to 109 atoms): 306 to 1,231 s each on 8 vCPUs (AMD EPYC, Intel Xeon)."]}